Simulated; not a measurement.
{"material": "Fm-3m Co₂MnGe(111) on R-3m TlErS₂(0001)", "family": "metals on semiconductors and insulators", "design": {"substrate": "TlErS2", "film": "Co2MnGe", "fit": 1}, "method": "One abrupt interface between two stoichiometric slabs in vacuum, at 0 K, with the film strained to the substrate. Indices are on the axes of each space group's standard setting. Each crystal was relaxed beforehand in r²SCAN+rVV10 in VASP. The learned potential PET-MAD ranked its faces and endings, and with D3 chose the arrangement, and but for magnetic metals and some other magnets set the film's thinning and inner displacements and each slab's far face, which DFT holds as they are. r²SCAN+rVV10 in our DFT code (PAW, 480 eV, dipole correction) relaxed up to 6 Å on each side of the interface, and the same atoms of each slab alone, for up to three pairs of endings. The values are those of the pair with the highest work of separation less the cost of its two cuts, which is the potential's less what the bare slabs gain in DFT. Band edges are those of the unstrained bulk crystals in HSE06, plus any spin–orbit shift from r²SCAN in VASP, lined up by the atoms' potentials in each slab's middle, and followed to the interface along any field there.", "check_against_measurements": {"summary": "The barriers were compared with published measurements on 249 pairs, whatever face was measured and with a pair's two barriers related by its measured gap, and were 0.45 eV off for electrons and 0.53 for holes (root mean square), with the largest misses on wide gaps. Their differences between two substrates under one metal beat predicting none, though for electrons only narrowly without the gaps of over 5 eV, but those between two metals on one substrate didn't: they were 0.44 eV off against 0.38, though 70% of those measured at 0.2 eV or more had the right sign. The works were compared with those of 62 pairs, mostly from liquid drops on ceramics or glass and then raised by 28% (the median by which the solid metals' calculated surface energies exceed their liquids' measured surface tensions), and were 0.76 J/m² too high on average, most of all on nitrides, SiC and diamond, and their differences were worse than predicting none (1.04 against 0.54 J/m²). The dipole is unchecked. Where two metals' barriers were calculated to differ by 0.65 eV or more, the measured difference was typically a third of that, so a ranking of metals is the calculation's, and may not hold in real contacts. The 25 electron barriers that were calculated at 0.6 eV or less, with 1.5 eV or more for holes, were 0.5 eV too low on average. About a fifth of the library was added after this comparison: most of its magnets, ordered alloys and semimetals, every crystal of over 24 atoms, and those with Pr, Nd or a noble gas. Eleven electron barriers with those metals, seven of them Cr's, were then 0.77 eV off, or 0.43 without Cr on BN, which was 2.2 eV too low. Three more were stopped unfinished.", "properties": {"electron barrier": {"bar": "missed, with an error in a change of substrate of 0.63 eV, against a bar of 0.40 and 1.31 for predicting no change", "least_change_taken_as_resolved": "0.65 eV"}, "hole barrier": {"bar": "missed, with an error in a change of substrate of 0.80 eV, against a bar of 0.40 and 1.71 for predicting no change", "least_change_taken_as_resolved": "0.8 eV"}}, "failed": {"a barrier's change between two metals on one substrate": "an error of 0.44 eV, against a bar of 0.40 and 0.38 for predicting no change", "work of separation": "an error in a change of 1.04 J/m², against a bar of 0.45 and 0.54 for predicting no change"}}, "known_limit": "Against measurements of liquid metals on crystals with a gap, this method's works of separation did worse than predicting no change. They are those of ideal, clean faces, and can be many times the measured ones, above all on diamond, SiC and nitrides. Where our DFT code holds a lanthanide's 4f shell in the core, it uses pslibrary's PAW files with an added f projector. That projector was set by agreement with VASP, so a repeat in VASP isn't wholly independent.", "warnings": ["r²SCAN often makes a magnetic metal's moments too large, as it may Co₂MnGe's.", "The 4f electrons of Er are held in the core, as for a trivalent atom, by pslibrary's PAW files with an added f projector that was set by agreement with VASP.", "Nothing tests how far the two crystals would react in time, or whether this interface could be grown. Other faces, endings or oxygen contents can give very different values."], "caution": "Some of these results are doubtful; see the notes after them.", "substrate": {"formula": "TlErS2", "space_group": "R-3m", "lattice_lengths_A": [3.945, 3.945, 22.409], "face": "(0001)", "cells_in_the_ending": 2, "outer_planes_before_relaxing": "Tl, S₂ at 2.3 Å", "on_the_relaxed_bare_face": "each element's outermost atom lies at a depth of 0.0 Å for Tl, 1.8 Å for S and 3.3 Å for Er", "hse06_gap_eV": 1.81, "r2scan_rvv10_gap_without_spin_orbit_coupling_eV": 1.59, "spin_orbit_coupling_included": true, "bare_ionisation_energy_eV": 4.13, "bare_electron_affinity_eV": 2.31}, "film": {"formula": "Co2MnGe", "space_group": "Fm-3m", "lattice_lengths_A": [5.669, 5.669, 5.669], "face": "(111)", "cells_in_the_ending": 1, "outer_planes_before_relaxing": "Co, Mn at 0.8 Å, Co at 1.6 Å, Ge at 2.5 Å", "on_the_relaxed_bare_face": "each element's outermost atom lies at a depth of 0.0 Å for Co, 0.8 Å for Mn and 2.4 Å for Ge", "note": "The lattice lengths are the unstrained crystal's, and the bare levels the strained film's.", "bare_work_function_eV": 3.94}, "fit": "2 cells of Co₂MnGe(111) on 2 of TlErS₂(0001), with [10-1] along [11-20], in 27.0 Å² and 56 atoms; the film is strained by −1.6% and −1.6% in the plane and +1.7% along its normal", "values": {"electron_barrier_eV": 0.42, "hole_barrier_eV": 1.39, "work_of_separation_J_per_m2": 1.23, "shortest_distance_across_A": 2.42, "interface_dipole_eV": 1.21}, "standard_errors": {}, "definitions": {"electron_barrier_eV": "The substrate's conduction edge less the Fermi level.", "hole_barrier_eV": "The Fermi level less the substrate's valence edge.", "work_of_separation_J_per_m2": "The energy to part the interface into two relaxed slabs, with the film still strained.", "shortest_distance_across_A": "The shortest distance between an atom of the substrate and one of the film.", "interface_dipole_eV": "How far joining raises the film's levels against the substrate's, from where a common vacuum level puts them."}, "search": ["the learned potential PET-MAD, with D3's dispersion, relaxed 32 placings of 2 pairs of endings, and has a work of separation of 0.96 J/m² for this one", "TlErS₂(0001) is made neutral by a partly filled outer plane, and ends, before relaxing and in 2 cells of its face, in Tl, S₂ at 2.3 Å", "Co₂MnGe ends, before relaxing and in one cell of its face, in Co, Mn at 0.8 Å, Co at 1.6 Å, Ge at 2.5 Å", "the potential has no spin, and was given Y in place of Er, Ni in place of Co and Cr in place of Mn", "in the search, magnetic Co₂MnGe kept its bulk's structure throughout"], "other_endings": ["in the same DFT with Co₂MnGe ending in Ge, Co at 0.8 Å, Mn at 1.6 Å, Co at 2.5 Å, which ranks 0.85 J/m² behind: electron barrier 1.92 eV, hole barrier −0.11 eV, dipole +0.90 eV and work of separation 0.34 J/m², with a bare work function of 5.13 eV for Co₂MnGe and Ge–Tl nearest across (its joined cell's furthest atom, of Tl, moved 0.42 Å; less sure, for charge in r²SCAN's own bands and a negative barrier)"], "bonding": "shortest distance across 2.42 Å (Co–S, the film's atom first); contacts within 1.17 times their covalent radii and 0.7 Å of both atoms' shortest: Co–S 7.4 per nm² at 2.42–2.53 Å, Co–Tl 14.8 per nm² at 2.57–2.66 Å, Mn–Tl 11.1 per nm² at 2.82–2.87 Å", "magnetism": ["bulk Co₂MnGe is ferromagnetic, with 1.0 µB on Co and 3.2 µB on Mn and 5.0 µB for each formula unit, which came lowest from 10 collinear starts in VASP's r²SCAN before it was relaxed, by 159 meV for each magnetic atom; longer and non-collinear orders weren't tried, and the real crystal's may differ", "in our DFT code's spheres, which differ from VASP's, its magnetic atoms nearest the interface have 1.7 to 1.8 µB on Co, against 1.7 µB on Co at the bare face; inside the slab they have 3.1 µB on Mn and 1.0 µB on Co", "with spins started as in the bulk, the joined cell has 42.2 µB, and its parts 41.8"], "moments_of_the_structures_atoms_bohr_magnetons": [0.0, 0.0, -0.0, -0.0, -0.0, 0.0, 0.0, 0.0, 0.0, 0.0, 0.0, -0.0, 0.0, 0.0, 0.0, 0.0, -0.0, 0.0, 0.0, 0.0, 0.01, 0.02, -0.0, -0.03, -0.09, 1.03, 3.14, 1.09, -0.04, 1.07, 3.13, 1.0, -0.04, 1.1, 3.08, 1.12, -0.04, 1.1, 3.47, 1.85, -0.1, 1.03, 3.14, 1.09, -0.04, 1.07, 3.13, 0.99, -0.04, 1.08, 3.06, 1.14, -0.04, 1.17, 3.12, 1.74], "structure": {"cell_A": [[-1.973, 3.417, 0.0], [-5.918, -3.417, 0.0], [0.0, 0.0, 50.4]], "symbols": "Tl S S Er Er S S Tl Tl S S Er Er S S Tl Tl S S Er Er S S Tl Ge Co Mn Co Ge Co Mn Co Ge Co Mn Co Ge Co Mn Co Ge Co Mn Co Ge Co Mn Co Ge Co Mn Co Ge Co Mn Co", "substrate_atoms": 24, "positions_from_the_learned_potential_A": [[-4.04, -0.05, 7.33], [-5.89, -1.12, 9.26], [-2.01, -1.16, 9.19], [-1.96, 1.15, 10.7], [-3.96, -2.28, 10.78], [-3.92, 0.02, 12.27], [-0.03, -0.01, 12.25], [-1.97, -1.14, 14.5], [-5.92, -1.14, 14.5], [-3.95, -2.28, 16.75], [-1.97, 1.14, 16.75], [-0.0, 0.0, 18.23], [-3.95, 0.0, 18.23], [-1.97, -1.14, 19.71], [-5.92, -1.14, 19.71], [-1.97, 1.14, 21.97], [-3.95, -2.28, 21.97], [-3.97, -0.01, 24.15], [-5.89, -3.4, 24.22], [-5.89, -1.12, 25.77], [-1.98, -1.14, 25.65], [-2.0, 1.13, 27.17], [-3.9, -2.24, 27.2], [-3.2, -0.01, 29.25], [-1.13, 1.18, 43.07], [-7.04, 0.04, 42.24], [-3.1, 2.32, 41.4], [-1.13, 1.18, 40.57], [-7.04, 0.04, 39.74], [-3.1, 2.32, 38.91], [-1.13, 1.18, 38.07], [-7.04, 0.04, 37.24], [-3.1, 2.32, 36.41], [-1.13, 1.18, 35.58], [-7.04, 0.04, 34.74], [-3.1, 2.32, 33.91], [-1.13, 1.18, 33.08], [-7.04, 0.04, 32.25], [-3.1, 2.32, 31.41], [-1.13, 1.18, 30.58], [-5.07, 1.18, 43.07], [-3.1, 0.04, 42.24], [-5.07, -1.09, 41.4], [-5.07, 1.18, 40.57], [-3.1, 0.04, 39.74], [-5.07, -1.09, 38.91], [-5.07, 1.18, 38.07], [-3.1, 0.04, 37.24], [-5.07, -1.09, 36.41], [-5.07, 1.18, 35.58], [-3.1, 0.04, 34.74], [-5.07, -1.09, 33.91], [-5.07, 1.18, 33.08], [-3.1, 0.04, 32.25], [-5.07, -1.09, 31.41], [-5.07, 1.18, 30.58]], "relaxed_positions_A": [[-4.04, -0.05, 7.33], [-5.89, -1.12, 9.26], [-2.01, -1.16, 9.19], [-1.96, 1.15, 10.7], [-3.96, -2.28, 10.78], [-3.92, 0.02, 12.27], [-0.03, -0.01, 12.25], [-1.97, -1.14, 14.5], [-5.92, -1.14, 14.5], [-3.95, -2.28, 16.75], [-1.97, 1.14, 16.75], [0.0, 0.0, 18.23], [-3.95, 0.0, 18.23], [-1.97, -1.14, 19.71], [-5.92, -1.14, 19.71], [-1.97, 1.14, 21.97], [-3.95, -2.28, 21.97], [-3.95, 0.0, 24.26], [-5.99, -3.45, 24.19], [-5.97, -1.16, 25.62], [-2.0, -1.15, 25.77], [-1.94, 1.17, 27.21], [-4.07, -2.35, 27.12], [-4.03, -0.0, 29.05], [-2.04, 1.15, 42.33], [-7.96, 0.01, 41.5], [-4.01, 2.29, 40.66], [-2.04, 1.15, 39.83], [-7.96, 0.01, 39.0], [-4.01, 2.29, 38.17], [-2.04, 1.15, 37.33], [-7.96, 0.01, 36.5], [-4.01, 2.29, 35.67], [-2.03, 1.15, 34.85], [-7.96, 0.01, 34.03], [-4.0, 2.29, 33.16], [-2.0, 1.17, 32.33], [-7.94, 0.02, 31.51], [-3.93, 2.33, 30.64], [-1.77, 1.29, 29.62], [-5.98, 1.15, 42.33], [-4.01, 0.01, 41.5], [-5.98, -1.13, 40.66], [-5.98, 1.15, 39.83], [-4.01, 0.01, 39.0], [-5.98, -1.13, 38.17], [-5.98, 1.15, 37.33], [-4.01, 0.01, 36.5], [-5.98, -1.13, 35.67], [-5.98, 1.15, 34.85], [-3.99, 0.02, 34.04], [-5.97, -1.12, 33.25], [-5.99, 1.15, 32.37], [-3.97, 0.03, 31.62], [-5.95, -1.11, 30.86], [-6.42, 0.89, 29.62]], "largest_force_eV_per_A": 0.076}, "notes_on_the_results": {"warnings": ["TlErS₂'s bare levels, and so the dipole, are those of its partly filled plane, and may be far from a real surface's. So may the line-up, where the crystals hardly bond."]}, "run_times": ["structure search with the learned potential PET-MAD and D3 (56 atoms): 155 s on 16 vCPUs (AMD EPYC).", "r²SCAN+rVV10 potentials and edges of a bulk crystal in our DFT code (4 atoms): 5 s on 16 vCPUs (AMD EPYC).", "HSE06 band edges of a bulk crystal in our DFT code (4 atoms): 23 s on 16 vCPUs (AMD EPYC).", "r²SCAN+rVV10 relaxation of a slab in our DFT code, 6 runs (24 to 56 atoms): 26 to 1,268 s each on 16 vCPUs (AMD EPYC, Intel Xeon).", "r²SCAN+rVV10 single point of a slab in our DFT code, 2 runs (56 atoms): 178 to 376 s each on 60 vCPUs (AMD EPYC, Intel Xeon).", "r²SCAN+rVV10 single point of a slab in our DFT code, 3 runs (24 to 32 atoms): 44 to 222 s each on 16 vCPUs (AMD EPYC, Intel Xeon)."]}